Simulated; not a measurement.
{"material": "Pm-3m NbRh₃(111) on P2₁/c ZrO₂(110)", "family": "metals on semiconductors and insulators", "design": {"substrate": "ZrO2", "film": "NbRh3", "fit": 1}, "method": "One abrupt interface between two stoichiometric slabs in vacuum, at 0 K, with the film strained to the substrate. Indices are on the axes of each space group's standard setting. Each crystal was relaxed beforehand in r²SCAN+rVV10 in VASP. The learned potential PET-MAD ranked its faces and endings, and with D3 chose the arrangement, and but for magnetic metals and some other magnets set the film's thinning and inner displacements and each slab's far face, which DFT holds as they are. r²SCAN+rVV10 in our DFT code (PAW, 480 eV, dipole correction) relaxed up to 6 Å on each side of the interface, and the same atoms of each slab alone, for up to three pairs of endings. The values are those of the pair with the highest work of separation less the cost of its two cuts, which is the potential's less what the bare slabs gain in DFT. Band edges are those of the unstrained bulk crystals in HSE06, plus any spin–orbit shift from r²SCAN in VASP, lined up by the atoms' potentials in each slab's middle, and followed to the interface along any field there.", "check_against_measurements": {"summary": "The barriers were compared with published measurements on 249 pairs, whatever face was measured and with a pair's two barriers related by its measured gap, and were 0.45 eV off for electrons and 0.53 for holes (root mean square), with the largest misses on wide gaps. Their differences between two substrates under one metal beat predicting none, though for electrons only narrowly without the gaps of over 5 eV, but those between two metals on one substrate didn't: they were 0.44 eV off against 0.38, though 70% of those measured at 0.2 eV or more had the right sign. The works were compared with those of 62 pairs, mostly from liquid drops on ceramics or glass and then raised by 28% (the median by which the solid metals' calculated surface energies exceed their liquids' measured surface tensions), and were 0.76 J/m² too high on average, most of all on nitrides, SiC and diamond, and their differences were worse than predicting none (1.04 against 0.54 J/m²). The dipole is unchecked. Where two metals' barriers were calculated to differ by 0.65 eV or more, the measured difference was typically a third of that, so a ranking of metals is the calculation's, and may not hold in real contacts. The 25 electron barriers that were calculated at 0.6 eV or less, with 1.5 eV or more for holes, were 0.5 eV too low on average. About a fifth of the library was added after this comparison: most of its magnets, ordered alloys and semimetals, every crystal of over 24 atoms, and those with Pr, Nd or a noble gas. Eleven electron barriers with those metals, seven of them Cr's, were then 0.77 eV off, or 0.43 without Cr on BN, which was 2.2 eV too low. Three more were stopped unfinished.", "properties": {"electron barrier": {"bar": "missed, with an error in a change of substrate of 0.63 eV, against a bar of 0.40 and 1.31 for predicting no change", "least_change_taken_as_resolved": "0.65 eV"}, "hole barrier": {"bar": "missed, with an error in a change of substrate of 0.80 eV, against a bar of 0.40 and 1.71 for predicting no change", "least_change_taken_as_resolved": "0.8 eV"}}, "failed": {"a barrier's change between two metals on one substrate": "an error of 0.44 eV, against a bar of 0.40 and 0.38 for predicting no change", "work of separation": "an error in a change of 1.04 J/m², against a bar of 0.45 and 0.54 for predicting no change"}}, "known_limit": "Against measurements of liquid metals on crystals with a gap, this method's works of separation did worse than predicting no change. They are those of ideal, clean faces, and can be many times the measured ones, above all on diamond, SiC and nitrides.", "warnings": ["Nothing tests how far the two crystals would react in time, or whether this interface could be grown. Other faces, endings or oxygen contents can give very different values."], "caution": "Some of these results are doubtful; see the notes after them.", "substrate": {"formula": "ZrO2", "space_group": "P2_1/c", "lattice_lengths_A": [5.141, 5.22, 5.318], "face": "(110)", "cells_in_the_ending": 1, "outer_planes_before_relaxing": "ZrO₃, Zr at 0.5 Å, O at 0.8 Å, O at 1.5 Å", "on_the_relaxed_bare_face": "each element's outermost atom lies at a depth of 0.0 Å for O and 0.4 Å for Zr", "hse06_gap_eV": 5.2, "r2scan_rvv10_gap_without_spin_orbit_coupling_eV": 4.13, "spin_orbit_coupling_included": true, "bare_ionisation_energy_eV": 6.92, "bare_electron_affinity_eV": 1.71}, "film": {"formula": "NbRh3", "space_group": "Pm-3m", "lattice_lengths_A": [3.86, 3.86, 3.86], "face": "(111)", "cells_in_the_ending": 1, "outer_planes_before_relaxing": "NbRh₃, NbRh₃ at 2.2 Å", "on_the_relaxed_bare_face": "each element's outermost atom lies at a depth of 0.0 Å for Rh and 0.1 Å for Nb", "note": "The lattice lengths are the unstrained crystal's, and the bare levels the strained film's.", "bare_work_function_eV": 5.05}, "fit": "3 cells of NbRh₃(111) on 2 of ZrO₂(110), with [10-1] along [001], in 77.4 Å² and 192 atoms; the film is strained by +4.5% and −4.3% in the plane and +0.2% along its normal", "values": {"electron_barrier_eV": 1.72, "hole_barrier_eV": 3.49, "work_of_separation_J_per_m2": 1.97, "shortest_distance_across_A": 1.98, "interface_dipole_eV": 1.62}, "standard_errors": {}, "definitions": {"electron_barrier_eV": "The substrate's conduction edge less the Fermi level.", "hole_barrier_eV": "The Fermi level less the substrate's valence edge.", "work_of_separation_J_per_m2": "The energy to part the interface into two relaxed slabs, with the film still strained.", "shortest_distance_across_A": "The shortest distance between an atom of the substrate and one of the film.", "interface_dipole_eV": "How far joining raises the film's levels against the substrate's, from where a common vacuum level puts them."}, "search": ["the learned potential PET-MAD, with D3's dispersion, relaxed 32 placings, and has a work of separation of 2.05 J/m² for this one", "ZrO₂ ends, before relaxing and in one cell of its face, in ZrO₃, Zr at 0.5 Å, O at 0.8 Å, O at 1.5 Å", "NbRh₃ ends, before relaxing and in one cell of its face, in NbRh₃, NbRh₃ at 2.2 Å"], "other_endings": [], "bonding": "shortest distance across 1.98 Å (Nb–O, the film's atom first); contacts within 1.17 times their covalent radii and 0.7 Å of both atoms' shortest: Nb–O 3.9 per nm² at 1.98–2.25 Å, Rh–O 3.9 per nm² at 2.13–2.23 Å, Rh–Zr 5.2 per nm² at 2.61–3.41 Å", "structure": {"cell_A": [[5.318, 0.0, 0.0], [-1.661, 14.559, 0.0], [0.0, 0.0, 43.2]], "symbols": "O O O Zr Zr O O Zr Zr O O O O O O Zr Zr O O Zr Zr O O O O O O Zr Zr O O Zr Zr O O O O O O Zr Zr O O Zr Zr O O O O O O Zr Zr O O Zr Zr O O O O O O Zr Zr O O Zr Zr O O O O O O Zr Zr O O Zr Zr O O O O O O Zr Zr O O Zr Zr O O O O O O Zr Zr O O Zr Zr O O O O O O Zr Zr O O Zr Zr O O O Nb Rh Rh Rh Nb Rh Rh Rh Nb Rh Rh Rh Nb Rh Rh Rh Nb Rh Rh Rh Nb Rh Rh Rh Nb Rh Rh Rh Nb Rh Rh Rh Nb Rh Rh Rh Nb Rh Rh Rh Nb Rh Rh Rh Nb Rh Rh Rh Nb Rh Rh Rh Nb Rh Rh Rh Nb Rh Rh Rh Nb Rh Rh Rh Nb Rh Rh Rh Nb Rh Rh Rh", "substrate_atoms": 120, "positions_from_the_learned_potential_A": [[2.78, 4.17, 6.68], [0.26, 4.27, 6.74], [3.08, 7.17, 6.81], [1.43, 2.59, 7.06], [1.54, 5.93, 7.18], [1.3, 0.49, 7.02], [-0.24, 2.27, 8.18], [4.1, 4.09, 8.31], [4.94, 0.22, 8.46], [2.44, 2.71, 8.71], [0.06, 5.82, 8.77], [2.69, 5.72, 8.89], [3.74, 0.65, 10.24], [1.09, 0.74, 10.32], [4.1, 3.64, 10.41], [1.44, 6.25, 10.55], [2.37, 2.4, 10.75], [1.44, 4.22, 10.99], [-0.31, 5.97, 11.72], [4.96, 0.51, 12.03], [-0.3, 3.96, 12.22], [2.35, 6.59, 12.33], [0.93, 2.19, 12.44], [3.59, 2.24, 12.49], [3.73, 4.42, 13.88], [1.07, 4.47, 13.94], [4.96, 0.07, 14.04], [2.3, 2.69, 14.15], [2.35, 6.15, 14.34], [2.3, 0.69, 14.65], [0.53, 2.43, 15.36], [-0.36, 4.26, 15.67], [0.53, 0.43, 15.86], [3.18, 3.06, 15.97], [0.93, 5.93, 16.08], [3.59, 5.98, 16.13], [4.56, 0.88, 17.52], [1.9, 0.94, 17.57], [-0.36, 3.81, 17.68], [2.3, 6.44, 17.79], [3.19, 2.61, 17.98], [2.3, 4.44, 18.29], [0.55, 6.17, 19.02], [0.47, 0.73, 19.22], [0.58, 4.15, 19.5], [3.19, 6.78, 19.67], [1.77, 2.39, 19.7], [4.45, 2.49, 19.75], [4.7, 4.66, 21.33], [2.06, 4.47, 21.34], [0.33, 0.32, 21.2], [3.39, 2.82, 21.5], [3.35, 6.34, 21.69], [2.89, 0.87, 21.69], [2.13, 2.67, 23.42], [0.71, 4.32, 23.05], [1.2, 0.74, 22.91], [5.0, 2.48, 22.74], [1.92, 6.14, 23.24], [-0.66, 6.3, 23.47], [1.95, 11.45, 6.68], [-0.57, 11.55, 6.74], [2.25, 14.45, 6.81], [0.6, 9.86, 7.06], [0.71, 13.21, 7.18], [0.47, 7.77, 7.02], [-1.07, 9.55, 8.18], [3.27, 11.36, 8.31], [4.11, 7.5, 8.46], [1.6, 9.99, 8.71], [-0.77, 13.1, 8.77], [1.86, 13.0, 8.89], [2.91, 7.93, 10.24], [0.26, 8.02, 10.32], [3.27, 10.92, 10.41], [0.61, 13.53, 10.55], [1.54, 9.68, 10.75], [0.61, 11.5, 10.99], [-1.14, 13.25, 11.72], [4.13, 7.79, 12.03], [-1.14, 11.24, 12.22], [1.52, 13.87, 12.33], [0.1, 9.46, 12.44], [2.76, 9.52, 12.49], [2.9, 11.7, 13.88], [0.24, 11.75, 13.94], [4.13, 7.35, 14.04], [1.47, 9.97, 14.15], [1.52, 13.43, 14.34], [1.47, 7.97, 14.65], [-0.31, 9.71, 15.36], [-1.19, 11.53, 15.67], [-0.3, 7.71, 15.86], [2.35, 10.33, 15.97], [0.1, 13.21, 16.08], [2.76, 13.26, 16.13], [3.73, 8.16, 17.52], [1.07, 8.22, 17.57], [-1.19, 11.09, 17.68], [1.47, 13.72, 17.79], [2.35, 9.89, 17.98], [1.47, 11.72, 18.29], [-0.32, 13.45, 18.99], [-0.36, 8.0, 19.29], [-0.32, 11.46, 19.48], [2.35, 14.06, 19.57], [0.94, 9.68, 19.73], [3.58, 9.73, 19.77], [3.69, 11.9, 21.16], [1.02, 12.0, 21.18], [-0.27, 7.54, 21.29], [2.26, 10.27, 21.4], [2.28, 13.65, 21.61], [2.49, 8.32, 22.04], [0.4, 9.95, 22.53], [-0.41, 11.85, 22.97], [0.72, 7.95, 23.03], [2.84, 11.03, 23.38], [0.82, 13.52, 23.22], [3.58, 13.64, 23.29], [4.25, 3.53, 36.43], [3.04, 5.96, 36.52], [1.58, 3.59, 36.52], [0.41, 5.98, 36.51], [1.73, 5.13, 34.41], [2.9, 2.71, 34.31], [4.39, 5.12, 34.31], [0.24, 2.69, 34.32], [1.56, 1.85, 32.1], [0.4, 4.28, 32.1], [4.22, 1.85, 32.1], [3.06, 4.28, 32.1], [4.39, 3.46, 29.97], [3.21, 5.89, 29.9], [1.73, 3.43, 29.9], [0.55, 5.86, 29.91], [1.9, 5.01, 27.67], [3.08, 2.57, 27.73], [4.52, 5.03, 27.75], [0.4, 2.59, 27.73], [1.88, 1.96, 25.58], [0.54, 4.21, 25.64], [2.02, 6.54, 25.39], [3.24, 4.16, 25.56], [1.92, 8.38, 36.43], [0.72, 10.81, 36.52], [-0.75, 8.44, 36.52], [3.4, 10.83, 36.51], [-0.6, 9.99, 34.41], [0.57, 7.56, 34.31], [2.06, 9.97, 34.31], [3.24, 7.55, 34.32], [4.55, 6.7, 32.1], [3.39, 9.13, 32.1], [1.89, 6.7, 32.1], [0.73, 9.13, 32.1], [2.04, 8.33, 29.91], [0.87, 10.74, 29.87], [-0.62, 8.28, 29.89], [3.53, 10.71, 29.89], [-0.55, 9.79, 27.66], [0.69, 7.39, 27.67], [2.15, 9.92, 27.64], [3.32, 7.45, 27.65], [-0.7, 6.55, 25.49], [3.49, 9.04, 25.48], [-0.18, 11.36, 25.59], [0.79, 8.92, 25.52], [-0.41, 13.23, 36.43], [0.05, 1.1, 36.52], [2.24, 13.29, 36.52], [2.74, 1.13, 36.51], [4.05, 0.28, 34.41], [3.56, 12.41, 34.31], [1.4, 0.27, 34.31], [0.91, 12.4, 34.32], [2.23, 11.56, 32.1], [1.06, 13.98, 32.1], [-0.43, 11.56, 32.1], [3.72, 13.98, 32.1], [-0.27, 13.17, 29.89], [0.2, 1.0, 29.87], [2.39, 13.14, 29.89], [2.87, 0.99, 29.88], [4.17, 0.12, 27.51], [3.7, 12.28, 27.66], [1.51, 0.17, 27.61], [1.06, 12.37, 27.68], [2.43, 11.4, 25.28], [1.06, 13.96, 25.34], [4.56, 1.75, 25.46], [-1.56, 13.73, 25.4]], "relaxed_positions_A": [[2.78, 4.17, 6.68], [0.26, 4.27, 6.74], [3.08, 7.17, 6.81], [1.43, 2.59, 7.06], [1.54, 5.93, 7.18], [1.3, 0.49, 7.02], [-0.24, 2.27, 8.18], [4.1, 4.09, 8.31], [4.94, 0.22, 8.46], [2.44, 2.71, 8.71], [0.06, 5.82, 8.77], [2.69, 5.72, 8.89], [3.74, 0.65, 10.24], [1.09, 0.74, 10.32], [4.1, 3.64, 10.41], [1.44, 6.25, 10.55], [2.37, 2.4, 10.75], [1.44, 4.22, 10.99], [-0.31, 5.97, 11.72], [4.96, 0.51, 12.03], [-0.3, 3.96, 12.22], [2.35, 6.59, 12.33], [0.93, 2.19, 12.44], [3.59, 2.24, 12.49], [3.73, 4.42, 13.88], [1.07, 4.47, 13.94], [4.96, 0.07, 14.04], [2.3, 2.69, 14.15], [2.35, 6.15, 14.34], [2.3, 0.69, 14.65], [0.53, 2.43, 15.36], [-0.36, 4.26, 15.67], [0.53, 0.43, 15.86], [3.18, 3.06, 15.97], [0.93, 5.93, 16.08], [3.59, 5.98, 16.13], [4.56, 0.88, 17.52], [1.9, 0.94, 17.57], [-0.36, 3.81, 17.68], [2.3, 6.44, 17.79], [3.19, 2.61, 17.98], [2.3, 4.44, 18.29], [0.53, 6.16, 19.0], [0.47, 0.72, 19.24], [0.58, 4.15, 19.52], [3.17, 6.79, 19.66], [1.76, 2.38, 19.69], [4.45, 2.5, 19.75], [4.68, 4.66, 21.33], [2.05, 4.47, 21.32], [0.31, 0.32, 21.21], [3.38, 2.81, 21.52], [3.34, 6.34, 21.68], [2.89, 0.87, 21.69], [2.12, 2.67, 23.43], [0.71, 4.35, 23.04], [1.21, 0.71, 22.92], [4.98, 2.5, 22.76], [1.92, 6.14, 23.23], [-0.66, 6.29, 23.47], [1.95, 11.45, 6.68], [-0.57, 11.55, 6.74], [2.25, 14.45, 6.81], [0.6, 9.86, 7.06], [0.71, 13.21, 7.18], [0.47, 7.77, 7.02], [-1.07, 9.55, 8.18], [3.27, 11.36, 8.31], [4.11, 7.5, 8.46], [1.6, 9.99, 8.71], [-0.77, 13.1, 8.77], [1.86, 13.0, 8.89], [2.91, 7.93, 10.24], [0.26, 8.02, 10.32], [3.27, 10.92, 10.41], [0.61, 13.53, 10.55], [1.54, 9.68, 10.75], [0.61, 11.5, 10.99], [-1.14, 13.25, 11.72], [4.13, 7.79, 12.03], [-1.14, 11.24, 12.22], [1.52, 13.87, 12.33], [0.1, 9.46, 12.44], [2.76, 9.52, 12.49], [2.9, 11.7, 13.88], [0.24, 11.75, 13.94], [4.13, 7.35, 14.04], [1.47, 9.97, 14.15], [1.52, 13.43, 14.34], [1.47, 7.97, 14.65], [-0.31, 9.71, 15.36], [-1.19, 11.53, 15.67], [-0.3, 7.71, 15.86], [2.35, 10.33, 15.97], [0.1, 13.21, 16.08], [2.76, 13.26, 16.13], [3.73, 8.16, 17.52], [1.07, 8.22, 17.57], [-1.19, 11.09, 17.68], [1.47, 13.72, 17.79], [2.35, 9.89, 17.98], [1.47, 11.72, 18.29], [-0.33, 13.45, 18.97], [-0.36, 8.0, 19.3], [-0.32, 11.46, 19.5], [2.33, 14.06, 19.57], [0.95, 9.67, 19.72], [3.59, 9.73, 19.77], [3.68, 11.91, 21.16], [1.01, 12.0, 21.16], [-0.27, 7.52, 21.28], [2.26, 10.26, 21.4], [2.27, 13.64, 21.62], [2.5, 8.33, 22.05], [0.38, 9.94, 22.47], [-0.42, 11.82, 22.97], [0.72, 7.97, 23.03], [2.81, 11.04, 23.37], [0.81, 13.5, 23.21], [3.57, 13.65, 23.31], [4.26, 3.52, 36.45], [3.05, 5.94, 36.54], [1.58, 3.58, 36.54], [0.42, 5.97, 36.53], [1.74, 5.12, 34.44], [2.91, 2.69, 34.33], [4.4, 5.11, 34.33], [0.25, 2.68, 34.34], [1.57, 1.84, 32.12], [0.41, 4.27, 32.12], [4.23, 1.84, 32.12], [3.07, 4.27, 32.12], [4.4, 3.44, 29.96], [3.21, 5.88, 29.92], [1.72, 3.42, 29.92], [0.56, 5.86, 29.92], [1.9, 5.01, 27.69], [3.05, 2.56, 27.73], [4.52, 5.03, 27.75], [0.38, 2.56, 27.73], [1.85, 1.98, 25.55], [0.53, 4.2, 25.64], [2.02, 6.54, 25.41], [3.22, 4.17, 25.59], [1.93, 8.37, 36.45], [0.73, 10.8, 36.54], [-0.74, 8.43, 36.54], [3.41, 10.82, 36.53], [-0.59, 9.98, 34.44], [0.58, 7.55, 34.33], [2.07, 9.96, 34.33], [3.25, 7.54, 34.34], [4.56, 6.69, 32.12], [3.4, 9.12, 32.12], [1.9, 6.69, 32.12], [0.74, 9.12, 32.12], [2.04, 8.3, 29.91], [0.88, 10.72, 29.9], [-0.61, 8.27, 29.91], [3.54, 10.7, 29.91], [-0.52, 9.78, 27.68], [0.68, 7.38, 27.67], [2.18, 9.93, 27.66], [3.33, 7.44, 27.65], [-0.69, 6.55, 25.47], [3.53, 9.03, 25.51], [-0.2, 11.36, 25.59], [0.82, 8.94, 25.52], [-0.4, 13.22, 36.45], [0.06, 1.09, 36.54], [2.25, 13.28, 36.54], [2.74, 1.11, 36.53], [4.06, 0.27, 34.44], [3.57, 12.4, 34.33], [1.41, 0.26, 34.33], [0.92, 12.39, 34.34], [2.23, 11.55, 32.12], [1.07, 13.97, 32.12], [-0.42, 11.55, 32.12], [3.73, 13.97, 32.12], [-0.26, 13.16, 29.89], [0.22, 0.98, 29.9], [2.4, 13.13, 29.91], [2.88, 0.98, 29.89], [4.17, 0.12, 27.52], [3.7, 12.27, 27.68], [1.51, 0.16, 27.61], [1.06, 12.36, 27.69], [2.42, 11.37, 25.29], [1.09, 13.95, 25.37], [4.5, 1.75, 25.46], [-1.54, 13.76, 25.43]], "largest_force_eV_per_A": 0.064}, "notes_on_the_results": {"warnings": ["The joined cell has rearranged, moving an atom of O in ZrO₂ by 1.3 Å, and another search could end elsewhere."]}, "run_times": ["structure search with the learned potential PET-MAD and D3 (192 atoms): 430 s on 16 vCPUs (AMD EPYC).", "r²SCAN+rVV10 potentials and edges of a bulk crystal in our DFT code (12 atoms): 6 s on 16 vCPUs (AMD EPYC).", "HSE06 band edges of a bulk crystal in our DFT code (12 atoms): 7 s on 16 vCPUs (AMD EPYC).", "r²SCAN+rVV10 relaxation of a slab in our DFT code, 3 runs (72 to 192 atoms): 118 to 1,007 s each on 16 vCPUs (AMD EPYC).", "r²SCAN+rVV10 single point of a slab in our DFT code, 3 runs (72 to 192 atoms): 56 to 342 s each on 16 vCPUs (AMD EPYC)."]}